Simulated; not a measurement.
{"material": "I-42d AgGaSe₂(110) on P-3m1 SnSe₂(0001)", "family": "junctions of semiconductors and insulators", "design": {"substrate": "SnSe2", "film": "AgGaSe2", "fit": 1}, "method": "One abrupt interface between two stoichiometric slabs in vacuum, at 0 K, with the film strained to the substrate. Indices are on the axes of each space group's standard setting. Each crystal was relaxed beforehand in r²SCAN+rVV10 in VASP. The learned potential PET-MAD ranked its faces and endings, and with D3 chose the arrangement, and but for magnetic metals and some other magnets set the film's thinning and inner displacements and each slab's far face, which DFT holds as they are. r²SCAN+rVV10 in our DFT code (PAW, 480 eV, dipole correction) relaxed up to 6 Å on each side of the interface, and the same atoms of each slab alone, for up to three pairs of endings. The values are those of the pair with the highest work of separation less the cost of its two cuts, which is the potential's less what the bare slabs gain in DFT. Band edges are those of the unstrained bulk crystals in HSE06, plus any spin–orbit shift from r²SCAN in VASP, lined up by the atoms' potentials in each slab's middle, and followed to the interface along any field there.", "check_against_measurements": {"summary": "The valence offsets were compared with published measurements on 103 pairs, whatever face was measured, and the conduction offsets on 40, many of them derived from measured gaps. They were 0.91 and 0.93 eV off (root mean square). Half of the valence offsets were within 0.38 eV, but 19 missed by over 1 eV, and the worst by 3.9 eV. Sorted afterwards, those with a face that is said to be made neutral by a partly filled plane, or with a warning of a field, did no better than predicting no change, and those with a gap of over 6 eV were about 1.2 eV off. The work and the dipole are unchecked. About a fifth of the library was added after this comparison: most of its magnets, ordered alloys and semimetals, every crystal of over 24 atoms, and those with Pr, Nd or a noble gas.", "properties": {"valence offset": {"bar": "missed, with a mean error in a change of 0.92 eV, against a bar of 0.35 and 1.76 for predicting no change", "least_change_taken_as_resolved": "0.95 eV"}, "conduction offset": {"bar": "missed, with a mean error in a change of 0.70 eV, against a bar of 0.35 and 1.42 for predicting no change", "least_change_taken_as_resolved": "0.95 eV"}}}, "known_limit": "Our DFT code often warns that a k-mesh, which is shifted off Γ, lacks the crystal's symmetry. For 107 bulk crystals with that warning, the HSE06 gaps were within 0.1 eV of VASP's. Its effect on the slabs is untested.", "warnings": ["Nothing tests how far the two crystals would react in time, or whether this interface could be grown. Other faces, endings or oxygen contents can give very different values."], "substrate": {"formula": "SnSe2", "space_group": "P-3m1", "lattice_lengths_A": [3.835, 3.835, 6.22], "face": "(0001)", "cells_in_the_ending": 1, "outer_planes_before_relaxing": "Se, Sn at 1.6 Å", "on_the_relaxed_bare_face": "each element's outermost atom lies at a depth of 0.0 Å for Se and 1.6 Å for Sn", "hse06_gap_eV": 1.27, "r2scan_rvv10_gap_without_spin_orbit_coupling_eV": 0.89, "spin_orbit_coupling_included": true, "bare_ionisation_energy_eV": 6.45, "bare_electron_affinity_eV": 5.18}, "film": {"formula": "AgGaSe2", "space_group": "I-42d", "lattice_lengths_A": [5.982, 5.982, 10.955], "face": "(110)", "cells_in_the_ending": 1, "outer_planes_before_relaxing": "AgGaSe₂, AgGaSe₂ at 2.2 Å", "on_the_relaxed_bare_face": "each element's outermost atom lies at a depth of 0.0 Å for Se, 1.2 Å for Ga and 1.2 Å for Ag", "note": "The lattice lengths are the unstrained crystal's, and the bare levels the strained film's.", "hse06_gap_eV": 1.39, "r2scan_rvv10_gap_without_spin_orbit_coupling_eV": 0.83, "spin_orbit_coupling_included": true, "bare_ionisation_energy_eV": 5.95, "bare_electron_affinity_eV": 4.56}, "fit": "2 cells of AgGaSe₂(110) on 7 of SnSe₂(0001), with [1-1-1] along [1-100], in 89.1 Å² and 172 atoms; the film is strained by +0.2% and −4.0% in the plane and +2.1% along its normal", "values": {"valence_offset_eV": 0.42, "conduction_offset_eV": 0.54, "work_of_separation_J_per_m2": 0.2, "shortest_distance_across_A": 3.4, "interface_dipole_eV": -0.09, "alignment": "staggered (type II), with the lower conduction edge in SnSe₂ and the higher valence edge in AgGaSe₂"}, "standard_errors": {}, "definitions": {"valence_offset_eV": "The film's valence edge less the substrate's.", "conduction_offset_eV": "The film's conduction edge less the substrate's.", "work_of_separation_J_per_m2": "The energy to part the interface into two relaxed slabs, with the film still strained.", "shortest_distance_across_A": "The shortest distance between an atom of the substrate and one of the film.", "interface_dipole_eV": "How far joining raises the film's levels against the substrate's, from where a common vacuum level puts them."}, "search": ["the learned potential PET-MAD, with D3's dispersion, relaxed 32 placings, and has a work of separation of 0.21 J/m² for this one", "SnSe₂ ends, before relaxing and in one cell of its face, in Se, Sn at 1.6 Å", "AgGaSe₂ ends, before relaxing and in one cell of its face, in AgGaSe₂, AgGaSe₂ at 2.2 Å"], "other_endings": [], "bonding": "shortest distance across 3.40 Å (Se–Se, the film's atom first); contacts within 1.17 times their covalent radii and 0.7 Å of both atoms' shortest: none", "structure": {"cell_A": [[0.0, 6.642, 0.0], [-13.421, -3.321, 0.0], [0.0, 0.0, 60.48]], "symbols": "Se Sn Se Se Sn Se Se Sn Se Se Sn Se Se Sn Se Se Sn Se Se Sn Se Se Sn Se Se Sn Se Se Sn Se Se Sn Se Se Sn Se Se Sn Se Se Sn Se Se Sn Se Se Sn Se Se Sn Se Se Sn Se Se Sn Se Se Sn Se Se Sn Se Se Sn Se Se Sn Se Se Sn Se Se Sn Se Se Sn Se Se Sn Se Se Sn Se Se Ag Ga Se Se Ag Ga Se Se Ag Ga Se Se Ag Ga Se Se Ag Ga Se Se Ag Ga Se Se Ag Ga Se Se Ag Ga Se Se Ag Ga Se Se Ag Ga Se Se Ag Ga Se Se Ag Ga Se Se Ag Ga Se Se Ag Ga Se Se Ag Ga Se Se Ag Ga Se Se Ag Ga Se Se Ag Ga Se Se Ag Ga Se Se Ag Ga Se Se Ag Ga Se Se Ag Ga Se", "substrate_atoms": 84, "positions_from_the_learned_potential_A": [[-9.58, 1.11, 6.57], [-11.5, 0.0, 8.14], [-11.5, 2.22, 9.71], [-9.59, 1.11, 12.75], [-11.5, 0.0, 14.32], [-11.5, 2.21, 15.9], [-9.59, 1.11, 18.97], [-11.5, 0.0, 20.54], [-11.5, 2.21, 22.12], [-9.56, 1.12, 25.12], [-11.49, 0.0, 26.65], [-11.48, 2.2, 28.26], [-5.74, 1.11, 6.57], [-7.66, 0.0, 8.14], [-7.66, 2.22, 9.71], [-5.75, 1.11, 12.75], [-7.67, 0.0, 14.32], [-7.67, 2.21, 15.9], [-5.75, 1.11, 18.97], [-7.67, 0.0, 20.54], [-7.67, 2.21, 22.12], [-5.73, 1.12, 25.18], [-7.66, 0.01, 26.72], [-7.68, 2.25, 28.28], [-7.66, 4.43, 6.57], [-9.58, 3.32, 8.14], [-9.58, -1.1, 9.71], [-7.67, 4.43, 12.75], [-9.59, 3.32, 14.32], [-9.59, -1.11, 15.9], [-7.67, 4.43, 18.97], [-9.59, 3.32, 20.54], [-9.59, -1.11, 22.12], [-7.64, 4.45, 25.13], [-9.58, 3.34, 26.68], [-9.6, -1.1, 28.25], [-1.91, 1.11, 6.57], [-3.83, 0.0, 8.14], [-3.83, 2.22, 9.71], [-1.92, 1.11, 12.75], [-3.83, 0.0, 14.32], [-3.83, 2.21, 15.9], [-1.92, 1.11, 18.97], [-3.83, 0.0, 20.54], [-3.83, 2.21, 22.12], [-1.93, 1.12, 25.19], [-3.83, 0.02, 26.78], [-3.85, 2.24, 28.34], [-3.83, 4.43, 6.57], [-5.74, 3.32, 8.14], [-5.75, -1.1, 9.71], [-3.83, 4.43, 12.75], [-5.75, 3.32, 14.32], [-5.75, -1.11, 15.9], [-3.83, 4.43, 18.97], [-5.75, 3.32, 20.54], [-5.75, -1.11, 22.12], [-3.82, 4.45, 25.2], [-5.75, 3.34, 26.73], [-5.77, -1.09, 28.32], [-11.5, -2.21, 6.57], [-13.41, -3.32, 8.14], [-13.42, -1.1, 9.71], [-11.5, -2.21, 12.75], [0.0, 0.0, 14.32], [0.0, 2.21, 15.9], [-11.5, -2.21, 18.97], [0.0, 0.0, 20.54], [0.0, 2.21, 22.12], [-11.5, -2.22, 25.1], [-13.4, 3.32, 26.71], [-13.35, -1.1, 28.26], [-13.41, 1.11, 6.57], [-1.91, 3.32, 8.14], [-1.91, 5.54, 9.71], [0.0, 4.43, 12.75], [-1.92, 3.32, 14.32], [-1.92, 5.53, 15.9], [0.0, 4.43, 18.97], [-1.92, 3.32, 20.54], [-1.92, 5.53, 22.12], [-0.02, 4.44, 25.14], [-1.9, 3.34, 26.76], [-1.89, 5.55, 28.35], [-8.52, 0.46, 53.91], [-7.35, -1.53, 52.76], [-10.47, 0.87, 52.78], [-4.78, 4.63, 53.23], [-5.03, 1.26, 51.22], [-7.74, 1.19, 51.51], [-10.92, -2.65, 51.14], [-8.52, 3.69, 50.93], [-5.15, 4.63, 49.15], [-10.83, 0.54, 48.91], [-7.54, 4.73, 49.0], [-8.23, 0.38, 48.93], [-8.29, 3.68, 46.97], [-10.89, 3.85, 46.88], [-7.57, 1.41, 46.83], [-5.17, 1.29, 46.7], [-8.52, 0.46, 44.83], [-7.53, 4.68, 44.65], [-10.92, 0.58, 44.7], [-4.93, 4.51, 44.55], [-4.94, 1.19, 42.65], [-7.54, 1.36, 42.56], [-10.92, 3.9, 42.51], [-8.52, 3.78, 42.38], [-5.17, 4.61, 40.51], [-10.89, 0.53, 40.33], [-7.57, 4.73, 40.38], [-8.29, 0.36, 40.24], [-8.29, 3.68, 38.34], [-10.89, 3.85, 38.24], [-7.57, 1.41, 38.19], [-5.17, 1.29, 38.06], [-8.52, 0.47, 36.17], [-7.5, 4.68, 36.03], [-10.93, 0.59, 36.06], [-4.9, 4.52, 35.93], [-5.06, 1.14, 34.12], [-7.72, 1.07, 33.67], [-10.86, 3.94, 33.86], [-8.44, 3.68, 33.79], [-5.04, 4.74, 31.84], [-3.81, 2.41, 32.27], [-7.34, -1.47, 32.3], [-8.17, 0.35, 31.2], [-1.81, 2.12, 53.91], [-0.64, 0.13, 52.76], [-3.76, 2.53, 52.78], [-11.49, 2.97, 53.23], [-11.74, -0.4, 51.22], [-1.03, 2.85, 51.51], [-4.21, -0.99, 51.14], [-1.81, 5.35, 50.93], [-11.86, 2.97, 49.15], [-4.12, 2.2, 48.91], [-0.83, 6.39, 49.0], [-1.52, 2.04, 48.93], [-1.58, 5.34, 46.97], [-4.18, 5.51, 46.88], [-0.86, 3.07, 46.83], [-11.88, -0.37, 46.7], [-1.81, 2.12, 44.83], [-0.82, 6.34, 44.65], [-4.21, 2.24, 44.7], [-11.65, 2.85, 44.55], [-11.65, -0.47, 42.65], [-0.83, 3.02, 42.56], [-4.21, 5.56, 42.51], [-1.81, 5.44, 42.38], [-11.88, 2.95, 40.51], [-4.18, 2.19, 40.33], [-0.86, 6.39, 40.38], [-1.58, 2.02, 40.24], [-1.58, 5.34, 38.34], [-4.18, 5.51, 38.24], [-0.86, 3.07, 38.19], [-11.88, -0.37, 38.06], [-1.8, 2.13, 36.16], [-0.78, 6.34, 36.04], [-4.21, 2.24, 36.07], [-11.6, 2.88, 35.91], [-11.74, -0.48, 34.07], [-1.0, 2.74, 33.67], [-4.13, 5.58, 33.88], [-1.72, 5.34, 33.8], [-11.77, 3.1, 31.81], [-10.45, 0.8, 32.22], [-0.65, 0.19, 32.3], [-1.54, 2.0, 31.22]], "relaxed_positions_A": [[-9.58, 1.11, 6.57], [-11.5, 0.0, 8.14], [-11.5, 2.22, 9.71], [-9.59, 1.11, 12.75], [-11.5, 0.0, 14.32], [-11.5, 2.21, 15.9], [-9.59, 1.11, 18.97], [-11.5, 0.0, 20.54], [-11.5, 2.21, 22.12], [-9.55, 1.11, 25.11], [-11.49, 0.01, 26.64], [-11.48, 2.2, 28.25], [-5.74, 1.11, 6.57], [-7.66, 0.0, 8.14], [-7.66, 2.22, 9.71], [-5.75, 1.11, 12.75], [-7.67, 0.0, 14.32], [-7.67, 2.21, 15.9], [-5.75, 1.11, 18.97], [-7.67, 0.0, 20.54], [-7.67, 2.21, 22.12], [-5.73, 1.12, 25.18], [-7.66, 0.01, 26.73], [-7.68, 2.26, 28.28], [-7.66, 4.43, 6.57], [-9.58, 3.32, 8.14], [-9.58, -1.1, 9.71], [-7.67, 4.43, 12.75], [-9.59, 3.32, 14.32], [-9.59, -1.11, 15.9], [-7.67, 4.43, 18.97], [-9.59, 3.32, 20.54], [-9.59, -1.11, 22.12], [-7.64, 4.46, 25.13], [-9.58, 3.34, 26.67], [-9.6, -1.11, 28.26], [-1.91, 1.11, 6.57], [-3.83, 0.0, 8.14], [-3.83, 2.22, 9.71], [-1.92, 1.11, 12.75], [-3.83, 0.0, 14.32], [-3.83, 2.21, 15.9], [-1.92, 1.11, 18.97], [-3.83, 0.0, 20.54], [-3.83, 2.21, 22.12], [-1.93, 1.13, 25.2], [-3.83, 0.02, 26.78], [-3.85, 2.24, 28.35], [-3.83, 4.43, 6.57], [-5.74, 3.32, 8.14], [-5.75, -1.1, 9.71], [-3.83, 4.43, 12.75], [-5.75, 3.32, 14.32], [-5.75, -1.11, 15.9], [-3.83, 4.43, 18.97], [-5.75, 3.32, 20.54], [-5.75, -1.11, 22.12], [-3.81, 4.45, 25.2], [-5.75, 3.34, 26.73], [-5.76, -1.09, 28.32], [-11.5, -2.21, 6.57], [-13.41, -3.32, 8.14], [-13.42, -1.1, 9.71], [-11.5, -2.21, 12.75], [0.0, 0.0, 14.32], [0.0, 2.21, 15.9], [-11.5, -2.21, 18.97], [0.0, 0.0, 20.54], [0.0, 2.21, 22.12], [-11.5, -2.23, 25.09], [-13.4, 3.33, 26.72], [-13.34, -1.09, 28.27], [-13.41, 1.11, 6.57], [-1.91, 3.32, 8.14], [-1.91, 5.54, 9.71], [0.0, 4.43, 12.75], [-1.92, 3.32, 14.32], [-1.92, 5.53, 15.9], [0.0, 4.43, 18.97], [-1.92, 3.32, 20.54], [-1.92, 5.53, 22.12], [-0.03, 4.44, 25.14], [-1.9, 3.33, 26.78], [-1.89, 5.55, 28.35], [-8.51, 0.46, 53.92], [-7.35, -1.53, 52.77], [-10.46, 0.87, 52.79], [-4.78, 4.63, 53.24], [-5.02, 1.26, 51.24], [-7.74, 1.19, 51.52], [-10.91, -2.65, 51.15], [-8.52, 3.69, 50.94], [-5.14, 4.63, 49.16], [-10.82, 0.54, 48.92], [-7.54, 4.73, 49.01], [-8.22, 0.38, 48.94], [-8.29, 3.68, 46.99], [-10.89, 3.85, 46.89], [-7.56, 1.41, 46.84], [-5.16, 1.29, 46.71], [-8.52, 0.46, 44.84], [-7.53, 4.68, 44.66], [-10.92, 0.58, 44.71], [-4.93, 4.51, 44.57], [-4.93, 1.19, 42.67], [-7.53, 1.36, 42.57], [-10.92, 3.9, 42.52], [-8.52, 3.78, 42.39], [-5.16, 4.61, 40.52], [-10.88, 0.53, 40.35], [-7.56, 4.73, 40.39], [-8.28, 0.36, 40.25], [-8.29, 3.68, 38.35], [-10.89, 3.85, 38.26], [-7.56, 1.41, 38.2], [-5.16, 1.29, 38.07], [-8.52, 0.49, 36.17], [-7.51, 4.69, 36.04], [-10.93, 0.59, 36.08], [-4.91, 4.51, 35.93], [-5.05, 1.13, 34.13], [-7.72, 1.06, 33.65], [-10.86, 3.93, 33.87], [-8.45, 3.66, 33.8], [-5.05, 4.74, 31.84], [-3.82, 2.44, 32.29], [-7.35, -1.47, 32.33], [-8.19, 0.33, 31.19], [-1.8, 2.12, 53.92], [-0.64, 0.13, 52.77], [-3.75, 2.53, 52.79], [-11.49, 2.97, 53.24], [-11.73, -0.4, 51.24], [-1.03, 2.85, 51.52], [-4.2, -0.99, 51.15], [-1.81, 5.35, 50.94], [-11.85, 2.97, 49.16], [-4.11, 2.2, 48.92], [-0.83, 6.39, 49.01], [-1.51, 2.04, 48.94], [-1.58, 5.34, 46.99], [-4.18, 5.51, 46.89], [-0.85, 3.07, 46.84], [-11.87, -0.37, 46.71], [-1.81, 2.12, 44.84], [-0.82, 6.34, 44.66], [-4.21, 2.24, 44.71], [-11.64, 2.85, 44.57], [-11.64, -0.47, 42.67], [-0.82, 3.02, 42.57], [-4.21, 5.56, 42.52], [-1.81, 5.44, 42.39], [-11.87, 2.95, 40.52], [-4.17, 2.19, 40.35], [-0.85, 6.39, 40.39], [-1.57, 2.02, 40.25], [-1.58, 5.34, 38.35], [-4.18, 5.51, 38.26], [-0.85, 3.07, 38.2], [-11.87, -0.37, 38.07], [-1.8, 2.15, 36.17], [-0.79, 6.36, 36.05], [-4.21, 2.24, 36.09], [-11.61, 2.88, 35.92], [-11.73, -0.48, 34.08], [-0.99, 2.72, 33.65], [-4.14, 5.56, 33.89], [-1.72, 5.32, 33.81], [-11.78, 3.1, 31.82], [-10.45, 0.82, 32.24], [-0.66, 0.19, 32.33], [-1.58, 1.97, 31.23]], "largest_force_eV_per_A": 0.02}, "run_times": ["structure search with the learned potential PET-MAD and D3 (172 atoms): 368 s on 16 vCPUs (AMD EPYC).", "r²SCAN+rVV10 potentials and edges of a bulk crystal in our DFT code, 2 runs (3 to 8 atoms): 5 to 7 s each on 16 vCPUs (Intel Xeon).", "HSE06 band edges of a bulk crystal in our DFT code, 2 runs (3 to 8 atoms): 6 to 15 s each on 16 vCPUs (AMD EPYC).", "r²SCAN+rVV10 relaxation of a slab in our DFT code, 3 runs (84 to 172 atoms): 113 to 615 s each on 16 vCPUs (AMD EPYC).", "r²SCAN+rVV10 single point of a slab in our DFT code, 3 runs (84 to 172 atoms): 73 to 377 s each on 16 vCPUs (AMD EPYC, Intel Xeon)."]}